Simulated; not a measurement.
{"property": "nucleation of a metal on a surface: a small cluster, flat against heaped", "metal": "Re", "atoms": 5, "substrate": "bare MgO(100)", "series": ["Re clusters on bare MgO(100), by the number of atoms", "Clusters of 5 atoms on bare MgO(100), by the metal", "Clusters of 5 Re atoms, by the substrate"], "slab": "The slab was cut from the bulk crystal, with 3 planes, of which the lowest is held. Its back is bare and relaxed. Its cell has 96 atoms.", "method": "Plane-wave PAW DFT, with a dipole correction, a 2×2 k-mesh shifted off Γ and 0.03 eV of Gaussian smearing, from which the energies are extrapolated to none. r²SCAN+rVV10 (cutoff 570 eV) chose the structures. PBEsol (510 eV) and rev-vdW-DF2 (510 eV) relaxed those again wherever they give a value, with no wider search. All are on r²SCAN+rVV10's lattice. In the DFT code each final energy had a search for lower electronic states with collinear spins, which doesn't try every magnetic order. There is no spin–orbit, zero-point or thermal term, and no vibrations were calculated. The free atom is in each method's lowest state, which needn't be the real atom's.", "search": "The learned potentials PET-MAD-S v1.6.0 and PET-OMat-S v1.0.0 (with D3) and a third one relaxed 470 random, grown and altered starts, and any that split or came within 4.3 Å of its periodic image was dropped. r²SCAN+rVV10 at 450 eV on a 1×1 k-mesh shifted off Γ began to relax 20 of their low structures, and went on with 7, of which 2 had the full settings. A potential also chose some of the relaxations' steps, but every structure here ends on DFT's own forces (at most 0.06 eV/Å, or 0.08 in the other relaxed methods).", "definitions": "A cluster is heaped if an atom sits on top of others, or stands over 1.2 Å above one and clearly further from the slab, so an upright one counts. Any other is called flat, and can be tilted, puckered or even three-dimensional. Either may be a saddle. One under which a bond of the slab has parted counts apart, as reacted. Reactions, alloying and defects weren't searched for. But for their difference, the energies are of the lower of flat and heaped, and a positive binding is a gain.", "known_errors": "This method missed our own marks against measurements. In r²SCAN+rVV10, dimers' binding on metals had a median error of 47% (0.09 eV; always guessing the measured median gives 34%), too strong in 6 of 14, with the right sign in 10 of 11 changes over 0.1 eV. Lone atoms' binding, nearly all on metals, had a median error of 26% (0.53 eV; always guessing the measured median gives 15%), too strong in 21 of 26, with the right sign in 48 of 62 changes over 0.1 eV. Whether the flat cluster of six is the lower gave the observed wetting in 50 of 59 pairs, and wrongly said 'wets' in 9 and 'does not wet' in 0, while guessing that metals alone are wetted gets 50. No nitride, silica or passivated face was among these. A search of twice the effort from another seed, on 25 random pairs of this sort, ended over 0.1 eV lower for 8 of 129 structures and as much higher for 1 (by at most 1.2 eV, or 11% of that one's binding against free atoms). It found 6 forms that the first hadn't, and missed 3. With a denser mesh (and a metal one layer thicker) or a wider sheet, the binding per atom of 12 clusters of four against free atoms moved by at most 0.09 eV (2%). Heaped less flat moved by at most 0.11 eV (10% of its mean size), but for one case whose new search missed the lowest heap, by 2.0 eV.", "doubts": ["Some of these results are doubtful; see the notes after them."], "note": "Its flat form's atoms differ in height by 1.1 Å, so that form isn't a level layer.", "energies_eV": {"heaped less flat, for the whole cluster (positive if flat is lower)": {"r²SCAN+rVV10": -1.23, "PBEsol": -0.94, "rev-vdW-DF2": -0.87}, "binding per atom, against lone adatoms": {"r²SCAN+rVV10": 3.23, "PBEsol": 3.88, "rev-vdW-DF2": 3.6}, "binding of the last atom, against a lone adatom": {"r²SCAN+rVV10": 4.35, "PBEsol": 5.06, "rev-vdW-DF2": 4.76}, "energy per atom over the bulk metal": {"r²SCAN+rVV10": 3.59, "PBEsol": 3.67, "rev-vdW-DF2": 3.53}, "binding per atom, against free atoms": {"r²SCAN+rVV10": 4.37, "PBEsol": 5.12, "rev-vdW-DF2": 4.55}, "binding against two clusters, of 3 and 2 atoms": {"r²SCAN+rVV10": 5.89, "PBEsol": 6.39, "rev-vdW-DF2": 5.86}}, "agreement_on_the_sign": {"heaped less flat, for the whole cluster (positive if flat is lower)": "all 3 methods agree", "binding per atom, against lone adatoms": "all 3 methods agree"}, "structures_in_r²SCAN+rVV10": {"surface_cell_ang": [[11.87, 0.0], [0.0, 11.87]], "flat": {"shape": "three-dimensional", "raised_atoms": 0, "distances_between_neighbours_ang": [2.3, 2.31, 2.31, 2.36, 2.37, 2.37, 3.32, 3.33], "each_atom's_nearest_in_the_slab_ang": ["O 2.14", "O 2.09", "O 2.13", "O 2.10", "Mg 2.93"], "heights_over_the_clean_slab's_highest_atom_but_H_ang": [2.11, 2.07, 2.1, 2.08, 3.12], "largest_move_of_a_slab_atom_but_H_ang": 0.32, "bader_charge_e": -0.57, "atoms'_Hirshfeld_moments_muB": [1.1, 0.1, -0.9, 0.7, -0.3], "moment_of_the_cell_muB": 1.0, "highest_filled_and_lowest_empty_level_on_the_mesh_from_the_vacuum_eV": [-4.17, -3.49], "binding_within_the_cluster_lifted_off_and_frozen_eV": 15.18, "binding_of_that_frozen_cluster_to_the_slab_eV": 5.45, "distance_to_its_periodic_image_ang": 8.0, "atoms_from_its_middle_ang": ["Re -1.76 -1.15 -0.19", "Re 0.61 -1.19 -0.23", "Re -1.76 1.15 -0.20", "Re 0.61 1.19 -0.22", "Re 2.29 0.00 0.83"], "nearest_slab_atoms_ang": ["O 0.92 -1.58 -2.26", "O 0.91 1.56 -2.27", "O -2.15 1.52 -2.26", "O -2.15 -1.53 -2.25", "Mg -0.58 0.00 -2.42", "Mg 2.58 0.00 -2.09", "Mg -0.60 3.08 -2.26", "Mg -0.60 -3.09 -2.26", "Mg -3.67 0.00 -2.29", "Mg 2.43 3.01 -2.26", "Mg 2.43 -3.02 -2.27"]}, "heaped": {"shape": "three-dimensional", "raised_atoms": 1, "distances_between_neighbours_ang": [2.19, 2.3, 2.3, 2.5, 2.5, 2.59, 2.59, 2.98, 3.33], "each_atom's_nearest_in_the_slab_ang": ["O 2.03", "O 2.20", "Mg 4.02", "O 2.14", "O 2.20"], "heights_over_the_clean_slab's_highest_atom_but_H_ang": [1.99, 2.17, 3.89, 2.09, 2.17], "largest_move_of_a_slab_atom_but_H_ang": 0.16, "bader_charge_e": -0.5, "atoms'_Hirshfeld_moments_muB": [0.5, -1.5, 0.9, -0.7, -1.5], "moment_of_the_cell_muB": -3.0, "highest_filled_and_lowest_empty_level_on_the_mesh_from_the_vacuum_eV": [-4.13, -3.25], "binding_within_the_cluster_lifted_off_and_frozen_eV": 16.19, "binding_of_that_frozen_cluster_to_the_slab_eV": 5.67, "distance_to_its_periodic_image_ang": 9.3, "atoms_from_its_middle_ang": ["Re -1.27 1.27 -0.47", "Re 1.02 1.34 -0.29", "Re 0.35 -0.35 1.43", "Re 1.24 -1.24 -0.37", "Re -1.34 -1.02 -0.29"], "nearest_slab_atoms_ang": ["O -1.61 1.61 -2.45", "O 1.47 -1.47 -2.48", "O 1.49 1.56 -2.43", "O -1.56 -1.49 -2.43", "Mg -0.01 0.01 -2.56", "Mg -0.04 3.15 -2.42", "Mg -3.15 0.04 -2.42", "Mg -0.07 -3.03 -2.44", "Mg 3.03 0.07 -2.45", "Mg 2.97 -2.97 -2.48", "Mg -3.09 3.09 -2.47", "Mg 2.96 3.07 -2.46", "Mg -3.07 -2.96 -2.46"]}}, "lone_adatom": {"binding_against_the_free_atom_eV": {"r²SCAN+rVV10": 1.14, "PBEsol": 1.24, "rev-vdW-DF2": 0.95}, "in_r²SCAN+rVV10": {"each_atom's_nearest_in_the_slab_ang": ["O 1.89"], "heights_over_the_clean_slab's_highest_atom_but_H_ang": [1.95], "largest_move_of_a_slab_atom_but_H_ang": 0.13, "bader_charge_e": -0.27, "atoms'_Hirshfeld_moments_muB": [2.8], "moment_of_the_cell_muB": 3.0, "highest_filled_and_lowest_empty_level_on_the_mesh_from_the_vacuum_eV": [-3.55, -2.33]}}, "free_atom's_unpaired_electrons": {"r²SCAN+rVV10": 5.0, "PBEsol": 5.0, "rev-vdW-DF2": 5.0, "HSE06+D3(BJ)": 5.0}, "bulk_metal_cohesive_energy_eV": {"r²SCAN+rVV10": 7.96, "PBEsol": 8.79, "rev-vdW-DF2": 8.08}, "clean_slab_in_r²SCAN+rVV10": {"band_edges_from_the_vacuum_on_a_2x2_mesh_through_Gamma_eV": [-5.46, -1.36]}, "other_runs": "Those of the lone adatom, the clean slab and the other references are in this pair's record of two atoms, and each smaller cluster's in its own.", "notes_on_the_results": {"doubts": ["The program questioned the state or energy of the flat cluster of 4 in HSE06+D3(BJ) (dispersion_reference_change, unconfirmed_state) and the heaped cluster of 4 in HSE06+D3(BJ) (dispersion_reference_change)."]}, "run_times": ["relaxations with a learned potential, and not DFT, 5 runs (101 atoms): 1 to 21 s each on one shared H100.", "search for a cluster's structures on the learned potential PET-MAD-S v1.6.0 (101 atoms): 524 s on 8 vCPUs (Intel Xeon).", "search for a cluster's structures on the learned potential PET-OMat-S v1.0.0 (101 atoms): 473 s on 8 vCPUs (Intel Xeon).", "r²SCAN+rVV10 points of a first look at a cluster, in the DFT code, 8 runs (101 atoms): 17 to 24 s each on one H100.", "r²SCAN+rVV10 points of a first look at a cluster (first steps chosen on PET-MAD-S v1.6.0, corrected to them), in the DFT code, 6 runs (101 atoms): 29 to 39 s each on one H100.", "r²SCAN+rVV10 points of a first look at a cluster (first steps chosen on PET-OMat-S v1.0.0, corrected to them), in the DFT code, 6 runs (101 atoms): 25 to 32 s each on one H100.", "r²SCAN+rVV10 points that relax a cluster, in the DFT code, 2 runs (101 atoms): 12 to 16 s each on one H100.", "r²SCAN+rVV10 points that relax a cluster (first steps chosen on PET-OMat-S v1.0.0, corrected to them), in the DFT code, 5 runs (101 atoms): 24 to 46 s each on one H100.", "r²SCAN+rVV10 points that relax a cluster, with the search for lower states (first steps chosen on PET-OMat-S v1.0.0, corrected to them), in the DFT code (101 atoms): 39 s on one H100.", "r²SCAN+rVV10 points that relax a cluster, with the search for lower states, in the DFT code (101 atoms): 47 s on one H100.", "PBEsol points that relax a cluster, with the search for lower states (first steps chosen on PET-OMat-S v1.0.0, corrected to them), in the DFT code (101 atoms): 28 s on one H100.", "rev-vdW-DF2 points that relax a cluster, with the search for lower states (first steps chosen on PET-OMat-S v1.0.0, corrected to them), in the DFT code (101 atoms): 52 s on one H100.", "r²SCAN+rVV10 single points of a cluster lifted off its slab, with the search for lower states, in the DFT code, 2 runs (5 atoms): 18 to 19 s each on one H100.", "PBEsol points that relax a cluster, with the search for lower states, in the DFT code (101 atoms): 33 s on one H100.", "rev-vdW-DF2 points that relax a cluster, with the search for lower states, in the DFT code (101 atoms): 37 s on one H100."]}